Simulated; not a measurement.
{"formula": "Sr5In2P6", "space_group": "Pbam", "property": "surface energy and band edges", "of": {"face": "(1 1 0)", "terminations": ["P, with Sr at 0.47 Å beneath it as cut", "Sr, with In at 0.53 Å beneath it as cut"]}, "method": {"name": "r²SCAN+rVV10 on a slab", "program": "dft"}, "notes": ["The cut breaks 13.0 Sr–P (3.08 to 3.23 Å) and 1.3 In–P (2.86 Å) bonds per nm², for the two new faces together.", "The slab's two sides differ, so its energy and stress are their means, and any pair of numbers is in the order of the terminations.", "The slab is bare and stoichiometric. A learned potential (PET-OMat) chose its cut."], "caution": "Some of these results are doubtful; see the notes after them.", "structure": {"cell": {"a": 11.792, "b": 13.554, "c": 4.27}, "sites": [["Sr", "2a", 0, 0, 0], ["Sr", "4g", 0.0846, 0.2558, 0], ["Sr", "4g", 0.1776, 0.5131, 0], ["In", "4h", 0.1727, 0.7152, 0.5], ["P", "4g", 0.1617, 0.8202, 0], ["P", "4h", 0.0157, 0.4174, 0.5], ["P", "4h", 0.1546, 0.1015, 0.5]], "relaxed_in": "r²SCAN+rVV10", "starting_structure": "a guess, made by putting other elements into another crystal's structure, and relaxing or resizing it with learned potentials", "slab": {"atoms": 78, "thickness_A": 26.7, "surface_cell": {"a": 4.27, "b": 17.97, "gamma": 90.0}}}, "values": {"mean_surface_energy_J_per_m2": null, "ionisation_energy_eV": null, "electron_affinity_eV": null}, "ground_state": {"method": "r²SCAN+rVV10", "program": "dft", "energy_above_hull_meV_per_atom": 0, "magnetic_order": "none"}, "notes_on_the_results": {"notes": ["As cut, the slab seems to have an electric field inside, from a polar cut or from charge that passes between its sides, and it wasn't relaxed. Another termination of this face needn't have one. Such a field tilts a slab's levels, and makes its energy depend on its thickness. So its figures are unreliable, and none is given as a value.", "The remaining notes are on the crystal's structure and ground state.", "At its size, the gap in r²SCAN+rVV10 is typically 20 to 40% too narrow, by our tests, and can be under half the real one."], "on_the_method": {"known_error": "None applies, since it gives no value."}}, "run_times": {"this_property": ["The learned potential PET-OMat, first guess at the structure, which DFT may not use (26 atoms): 11 s on 4 vCPUs (AMD EPYC).", "The learned potential PET-OMat, screening and relaxations of candidate slabs, 3 runs (at most 128 atoms): from 72 s (1 face) to 6.4 min (12 faces) on 16 vCPUs (AMD EPYC), summing to 9.3 min.", "r²SCAN+rVV10 single point, 26 runs: from 12 s (26 atoms, 63 k-points) to 5.8 min (78 atoms, 52 k-points, cell with vacuum) on 16 vCPUs (AMD EPYC), summing to 40 min.", "r²SCAN+rVV10 single point (156 atoms, 28 k-points, cell with vacuum): 16 min on 32 vCPUs (Intel Xeon).", "r²SCAN+rVV10 single point (26 atoms, 8 k-points, cell with vacuum): 30 s on 4 vCPUs (AMD EPYC).", "r²SCAN+rVV10 relaxation in a fixed cell, 10 runs (cell with vacuum): from 23 s (26 atoms, 12 k-points, 6 steps) to 5.5 min (156 atoms, 6 k-points, 5 steps) on 16 vCPUs, summing to 19 min.", "r²SCAN+rVV10 single point with band energies, 3 runs: from 12 s (26 atoms, 32 k-points, bands at 1 k-point) to 16 min (156 atoms, 8 k-points, bands at 14 k-points, cell with vacuum) on 16 vCPUs, summing to 18 min.", "r²SCAN+rVV10 single point with band energies (26 atoms, 24 k-points, bands at 1 k-point): 29 s on 4 vCPUs (AMD EPYC).", "HSE06 single point with band energies (26 atoms, 12 k-points, bands at 4 k-points): 26 s on 32 vCPUs (AMD EPYC).", "HSE06 single point, 4 runs (cell with vacuum): from 77 s (26 atoms, 10 k-points) to 6.9 min (104 atoms, 2 k-points) on 16 vCPUs, summing to 13 min.", "Together these used 35 vCPU-hours.", "These runs were for 6 cuts of its faces together."]}}